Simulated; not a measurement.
{"property": "energy of slip along a plane", "host": "GaSb", "host_structure": "zinc-blende", "slip": "slip by 1/2[1 -1 0] on (1 1 1), in the shuffle set", "condition": "10×10²⁰ free holes per cm³", "series": ["The slip by 1/2[1 -1 0] on (1 1 1), in the shuffle set in zinc-blende GaSb, by free carriers"], "definition": "It's the generalised stacking-fault energy: the excess over the perfect crystal, for each unit of area, as the crystal above a plane slips on that below. Its highest value is the unstable fault energy, and isn't a dislocation's Peierls barrier. On the straight path the atoms and the cell relax only along the normal. Its second half mirrors its first. On the free path they also relax sideways, at right angles to the vector. No atom relaxes along the vector, and the plane keeps its smallest cell, so a lower route may exist. The carriers have a uniform background of opposite charge in place of dopants, in the neutral crystal's lattice. The smearing weakens their binding, and a deep level can draw only on the carriers of this short cell.", "method": "r²SCAN, with plane waves and PAW, in a leaning periodic cell of 12 atoms with no vacuum, and one slip plane in its 21 Å. The learned potential PET-MAD mapped 165 shifts, up to 1.5 Å to either side of the straight path, in the unstrained neutral crystal. Its lowest route gave the free path's starts. The plane waves faded out smoothly about a cutoff of 360 eV, with Gaussian smearing of 0.1 eV, and energies are taken to zero width. It was relaxed on 9×9×1 (generalised) k-points, and its energy is on 19×19×2 (generalised). The DFT code's search for lower electronic states ran on each final structure, and included magnetic ones. HSE06, PBEsol and LDA repeated the highest points as single points on r²SCAN's structures, at 300, 300 and 300 eV. The structures were scaled by 0.997 for PBEsol and 0.986 for LDA, which brings the pure host to that functional's own volume. HSE06 took the coarser mesh, and its energies add r²SCAN's change from that to the finer one. There is no spin–orbit coupling, and no vibration or temperature. Neighbours are listed out to 3.24 Å, or to 1.22 times the nearest one's distance if that is more.", "known_errors": "The energy of slip hasn't been checked against measurements. Cells half as long again moved six curves' tops by 0.3% on average. A search on a wider grid, with about four times the points, found no lower unbroken path for any of 20 curves drawn at random. The effect of strain or of carriers hasn't been checked against measurements.", "doubts": ["Some of these results are doubtful; see the notes after them."], "geometry_r2SCAN": {"vector_in_the_printed_cells_ang": [2.168, -3.755, 0.0], "its_length_ang": 4.336, "gap_between_the_atomic_planes_ang": 2.655}, "straight_path": {"highest_energy_mJ_per_m2": {"r2SCAN": 1029, "HSE06": 1037, "PBEsol": 862, "LDA": 905}, "its_share_of_the_vector": 0.5, "steepest_slope_r2SCAN_GPa": 8.22, "curve_r2SCAN": {"share_of_the_vector": [0.062, 0.125, 0.188, 0.25, 0.312, 0.375, 0.438, 0.5], "energy_mJ_per_m2": [84.8, 192, 344, 539, 759, 952, 1029], "restoring_stress_GPa": [1.51, 3.1, 4.76, 6.43, 7.82, 8.05, 5.42, 0.0], "expansion_along_the_normal_ang": [0.0], "shortest_distance_across_the_plane_ang": ["Ga–Sb 2.65", "Ga–Sb 2.67", "Ga–Sb 2.70", "Ga–Sb 2.75", "Ga–Sb 2.82", "Ga–Sb 2.94", "Ga–Sb 3.11", "Ga–Sb 3.29"]}, "at_the_highest_point_r2SCAN": {"on_the_coarser_mesh_mJ_per_m2": 1041, "nearest_inequivalent_atoms": [{"element": "Ga", "height_ang": -4.88, "neighbours_ang": "3 Sb at 2.653, 1 Sb at 2.682", "bader_charge_e": 0.36}, {"element": "Sb", "height_ang": -2.2, "neighbours_ang": "4 Ga at 2.681", "bader_charge_e": -0.26}, {"element": "Ga", "height_ang": -1.24, "neighbours_ang": "3 Sb at 2.680", "bader_charge_e": 0.41}, {"element": "Sb", "height_ang": 1.24, "neighbours_ang": "3 Ga at 2.696", "bader_charge_e": -0.39}, {"element": "Ga", "height_ang": 2.24, "neighbours_ang": "1 Sb at 2.659, 3 Sb at 2.696", "bader_charge_e": 0.37}, {"element": "Sb", "height_ang": 4.9, "neighbours_ang": "4 Ga at 2.657", "bader_charge_e": -0.31}], "cell_ang": [[4.336, 0.0, 0.0], [2.168, 3.755, 0.0], [-1.084, 1.878, 21.297]], "atoms_ang": ["Sb 2.168 3.755 1.305", "Ga 2.168 1.252 2.190", "Sb 2.168 1.252 4.851", "Ga 4.336 2.504 5.730", "Sb 4.336 2.504 8.412", "Ga 2.168 3.755 9.369", "Sb 3.252 1.878 11.848", "Ga 1.084 3.129 12.849", "Sb 1.084 3.129 15.508", "Ga 3.252 4.381 16.398", "Sb 3.252 4.381 19.054", "Ga 3.252 1.878 19.947"]}}, "free_path": {"highest_energy_mJ_per_m2": {"r2SCAN": 961, "HSE06": 972, "PBEsol": 791, "LDA": 829}, "its_share_of_the_vector": 0.5, "curve_r2SCAN": {"share_of_the_vector": [0.062, 0.125, 0.188, 0.25, 0.312, 0.375, 0.438, 0.5, 0.562, 0.625, 0.688, 0.75, 0.812, 0.875, 0.938], "energy_mJ_per_m2": [84.7, 191, 340, 527, 732, 900, 961, 900, 732, 527, 340, 191, 84.7], "restoring_stress_GPa": [1.52, 3.08, 4.68, 6.22, 7.36, 7.23, 4.49, 0.0, -4.49, -7.23, -7.36, -6.22, -4.68, -3.07, -1.52], "expansion_along_the_normal_ang": [0.0, 0.0], "move_to_the_side_ang": [-0.12, -0.23, -0.35, -0.48, -0.58, -0.48, -0.35, -0.23, -0.12], "shortest_distance_across_the_plane_ang": ["Ga–Sb 2.66", "Ga–Sb 2.67", "Ga–Sb 2.70", "Ga–Sb 2.74", "Ga–Sb 2.81", "Ga–Sb 2.92", "Ga–Sb 3.06", "Ga–Sb 3.24", "Ga–Sb 3.06", "Ga–Sb 2.92", "Ga–Sb 2.81", "Ga–Sb 2.74", "Ga–Sb 2.70", "Ga–Sb 2.67", "Ga–Sb 2.66"]}, "at_the_highest_point_r2SCAN": {"on_the_coarser_mesh_mJ_per_m2": 969, "nearest_inequivalent_atoms": [{"element": "Ga", "height_ang": -4.82, "neighbours_ang": "2 Sb at 2.652, 1 Sb at 2.663, 1 Sb at 2.678", "bader_charge_e": 0.36}, {"element": "Sb", "height_ang": -2.16, "neighbours_ang": "1 Ga at 2.633, 1 Ga at 2.678, 2 Ga at 2.708", "bader_charge_e": -0.26}, {"element": "Ga", "height_ang": -1.2, "neighbours_ang": "1 Sb at 2.633, 2 Sb at 2.708", "bader_charge_e": 0.4}, {"element": "Sb", "height_ang": 1.2, "neighbours_ang": "1 Ga at 2.664, 2 Ga at 2.727, 2 Ga at 3.244", "bader_charge_e": -0.39}, {"element": "Ga", "height_ang": 2.22, "neighbours_ang": "1 Sb at 2.652, 1 Sb at 2.664, 2 Sb at 2.727", "bader_charge_e": 0.37}, {"element": "Sb", "height_ang": 4.87, "neighbours_ang": "2 Ga at 2.654, 2 Ga at 2.658", "bader_charge_e": -0.31}], "cell_ang": [[4.336, 0.0, 0.0], [2.168, 3.755, 0.0], [-1.588, 1.587, 21.224]], "atoms_ang": ["Sb 2.322 3.844 1.339", "Ga 2.322 1.341 2.227", "Sb 2.350 1.357 4.886", "Ga 4.525 2.612 5.772", "Sb 4.286 2.475 8.435", "Ga 2.072 3.700 9.399", "Sb 2.887 1.667 11.791", "Ga 0.680 2.896 12.818", "Sb 0.741 2.931 15.470", "Ga 2.908 4.182 16.360", "Sb 2.913 4.185 19.016", "Ga 2.911 1.680 19.909"]}}, "perfect_crystal_r2SCAN": {"space_group": "F-43m (216)", "unstrained_cell_to_which_the_indices_refer": {"a_ang": 6.132, "b_ang": 6.132, "c_ang": 6.132, "alpha": 90.0, "beta": 90.0, "gamma": 90.0}, "bulk_modulus_at_fixed_shape_and_sites_GPa": 54, "unstrained_gap_eV": 0.42, "atoms": [{"element": "Sb", "neighbours_ang": "4 Ga at 2.655", "bader_charge_e": -0.33}, {"element": "Ga", "neighbours_ang": "4 Sb at 2.655", "bader_charge_e": 0.39}]}, "notes_on_the_results": {"doubts": ["In HSE06 the DFT code warned of gap_may_close. That is a numerical caution on a cell with little or no gap, and not a finding."]}, "run_times": ["r²SCAN relaxation of the perfect crystal, in the DFT code (2 atoms): 9 s on 8 vCPUs (AMD EPYC).", "a search of paths of slip on the learned potential PET-MAD (8 atoms): 23 s on 16 vCPUs (AMD EPYC).", "r²SCAN single points of the perfect crystal, in the DFT code (12 atoms): 241 s on 8 vCPUs (Intel Xeon).", "r²SCAN relaxations and single points along a slip, in the DFT code, 3 runs (12 atoms): 262 to 3,787 s each on 16 vCPUs (AMD EPYC 9755, Intel Xeon).", "HSE06 single points on r²SCAN's structures, in the DFT code (12 atoms): 382 s on 16 vCPUs (AMD EPYC 9755).", "PBEsol search for the perfect crystal's volume, in the DFT code (2 atoms): 5 s on 8 vCPUs (AMD EPYC).", "PBEsol single points on r²SCAN's structures, in the DFT code (12 atoms): 143 s on 16 vCPUs (AMD EPYC 9755).", "LDA search for the perfect crystal's volume, in the DFT code (2 atoms): 4 s on 8 vCPUs (AMD EPYC).", "LDA single points on r²SCAN's structures, in the DFT code (12 atoms): 58 s on 16 vCPUs (AMD EPYC 9R45)."]}